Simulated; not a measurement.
{"material": "Imm2 Cu₂SnTe₃(010) on P4₂/mmc PtS(100)", "family": "metals on semiconductors and insulators", "design": {"substrate": "PtS", "film": "Cu2SnTe3", "fit": 1}, "method": "One abrupt interface between two stoichiometric slabs in vacuum, at 0 K, with the film strained to the substrate. Indices are on the axes of each space group's standard setting. Each crystal was relaxed beforehand in r²SCAN+rVV10 in VASP. The learned potential PET-MAD ranked its faces and endings, and with D3 chose the arrangement, and but for magnetic metals and some other magnets set the film's thinning and inner displacements and each slab's far face, which DFT holds as they are. r²SCAN+rVV10 in our DFT code (PAW, 480 eV, dipole correction) relaxed up to 6 Å on each side of the interface, and the same atoms of each slab alone, for up to three pairs of endings. The values are those of the pair with the highest work of separation less the cost of its two cuts, which is the potential's less what the bare slabs gain in DFT. Band edges are those of the unstrained bulk crystals in HSE06, plus any spin–orbit shift from r²SCAN in VASP, lined up by the atoms' potentials in each slab's middle, and followed to the interface along any field there.", "check_against_measurements": {"summary": "The barriers were compared with published measurements on 249 pairs, whatever face was measured and with a pair's two barriers related by its measured gap, and were 0.45 eV off for electrons and 0.53 for holes (root mean square), with the largest misses on wide gaps. Their differences between two substrates under one metal beat predicting none, though for electrons only narrowly without the gaps of over 5 eV, but those between two metals on one substrate didn't: they were 0.44 eV off against 0.38, though 70% of those measured at 0.2 eV or more had the right sign. The works were compared with those of 62 pairs, mostly from liquid drops on ceramics or glass and then raised by 28% (the median by which the solid metals' calculated surface energies exceed their liquids' measured surface tensions), and were 0.76 J/m² too high on average, most of all on nitrides, SiC and diamond, and their differences were worse than predicting none (1.04 against 0.54 J/m²). The dipole is unchecked. Where two metals' barriers were calculated to differ by 0.65 eV or more, the measured difference was typically a third of that, so a ranking of metals is the calculation's, and may not hold in real contacts. The 25 electron barriers that were calculated at 0.6 eV or less, with 1.5 eV or more for holes, were 0.5 eV too low on average. About a fifth of the library was added after this comparison: most of its magnets, ordered alloys and semimetals, every crystal of over 24 atoms, and those with Pr, Nd or a noble gas. Eleven electron barriers with those metals, seven of them Cr's, were then 0.77 eV off, or 0.43 without Cr on BN, which was 2.2 eV too low. Three more were stopped unfinished.", "properties": {"electron barrier": {"bar": "missed, with an error in a change of substrate of 0.63 eV, against a bar of 0.40 and 1.31 for predicting no change", "least_change_taken_as_resolved": "0.65 eV"}, "hole barrier": {"bar": "missed, with an error in a change of substrate of 0.80 eV, against a bar of 0.40 and 1.71 for predicting no change", "least_change_taken_as_resolved": "0.8 eV"}}, "failed": {"a barrier's change between two metals on one substrate": "an error of 0.44 eV, against a bar of 0.40 and 0.38 for predicting no change", "work of separation": "an error in a change of 1.04 J/m², against a bar of 0.45 and 0.54 for predicting no change"}}, "known_limit": "Against measurements of liquid metals on crystals with a gap, this method's works of separation did worse than predicting no change. They are those of ideal, clean faces, and can be many times the measured ones, above all on diamond, SiC and nitrides.", "warnings": ["Nothing tests how far the two crystals would react in time, or whether this interface could be grown. Other faces, endings or oxygen contents can give very different values."], "caution": "Some of these results are doubtful; see the notes after them.", "substrate": {"formula": "PtS", "space_group": "P4_2/mmc", "lattice_lengths_A": [3.476, 3.476, 6.121], "face": "(100)", "cells_in_the_ending": 2, "outer_planes_before_relaxing": "Pt, Pt₂S₄ at 1.7 Å", "on_the_relaxed_bare_face": "each element's outermost atom lies at a depth of 0.0 Å for Pt and 1.4 Å for S", "hse06_gap_eV": 1.57, "r2scan_rvv10_gap_without_spin_orbit_coupling_eV": 0.8, "spin_orbit_coupling_included": true, "bare_ionisation_energy_eV": 5.66, "bare_electron_affinity_eV": 4.1}, "film": {"formula": "Cu2SnTe3", "space_group": "Imm2", "lattice_lengths_A": [4.349, 12.919, 6.039], "face": "(010)", "cells_in_the_ending": 1, "outer_planes_before_relaxing": "CuTe, SnTe at 2.3 Å", "on_the_relaxed_bare_face": "each element's outermost atom lies at a depth of 0.0 Å for Te, 0.8 Å for Cu and 2.4 Å for Sn", "note": "The lattice lengths are the unstrained crystal's, and the bare levels the strained film's.", "bare_work_function_eV": 4.43}, "fit": "5 cells of Cu₂SnTe₃(010) on 6 of PtS(100), with [201] along [010], in 127.7 Å² and 228 atoms; the film is strained by −0.5% and −2.3% in the plane and +1.2% along its normal", "values": {"electron_barrier_eV": 1.21, "hole_barrier_eV": 0.36, "work_of_separation_J_per_m2": 1.01, "shortest_distance_across_A": 2.26, "interface_dipole_eV": -0.87}, "standard_errors": {}, "definitions": {"electron_barrier_eV": "The substrate's conduction edge less the Fermi level.", "hole_barrier_eV": "The Fermi level less the substrate's valence edge.", "work_of_separation_J_per_m2": "The energy to part the interface into two relaxed slabs, with the film still strained.", "shortest_distance_across_A": "The shortest distance between an atom of the substrate and one of the film.", "interface_dipole_eV": "How far joining raises the film's levels against the substrate's, from where a common vacuum level puts them."}, "search": ["the learned potential PET-MAD, with D3's dispersion, relaxed 32 placings of 2 pairs of endings, and has a work of separation of 1.05 J/m² for this one", "PtS(100) is made neutral by a partly filled outer plane, and ends, before relaxing and in 2 cells of its face, in Pt, Pt₂S₄ at 1.7 Å", "Cu₂SnTe₃ ends, before relaxing and in one cell of its face, in CuTe, SnTe at 2.3 Å"], "other_endings": ["in the same DFT with PtS ending in PtS₂, Pt₂ at 1.7 Å, which ranks 0.04 J/m² behind: electron barrier 0.88 eV, hole barrier 0.69 eV, dipole −1.15 eV and work of separation 0.95 J/m², with a bare ionisation energy of 6.27 eV for PtS and Cu–S nearest across (its joined cell's furthest atom, of Cu, moved 2.63 Å; less sure, for a rearranged joined cell and a slab that may have changed form)"], "bonding": "shortest distance across 2.26 Å (Cu–S, the film's atom first); contacts within 1.17 times their covalent radii and 0.7 Å of both atoms' shortest: Cu–S 1.6 per nm² at 2.26–2.34 Å, Te–Pt 3.1 per nm² at 2.58–2.69 Å, Cu–Pt 3.9 per nm² at 2.58–2.80 Å, Sn–Pt 0.8 per nm² at 2.66 Å, Te–S 0.8 per nm² at 2.78 Å", "structure": {"cell_A": [[-10.429, 0.0, 0.0], [-3.476, -12.243, 0.0], [0.0, 0.0, 50.4]], "symbols": "Pt Pt S S Pt S S Pt Pt Pt S S Pt S S Pt Pt Pt S S Pt S S Pt Pt Pt S S Pt S S Pt Pt Pt S S Pt S S Pt Pt Pt S S Pt S S Pt Pt Pt S S Pt S S Pt Pt Pt S S Pt S S Pt Pt Pt S S Pt S S Pt Pt Pt S S Pt S S Pt Pt Pt S S Pt S S Pt Pt Pt S S Pt S S Pt Pt Pt S S Pt S S Pt Pt Pt S S Pt S S Pt Pt Pt S S Pt S S Pt Pt Pt S S Pt S S Pt Pt Pt S S Pt S S Pt Pt Pt S S Pt S S Pt Pt Pt S S Pt S S Pt Pt Pt S S Pt S S Pt Pt Pt S S Pt S S Pt Te Cu Sn Te Cu Te Te Cu Sn Te Cu Te Te Cu Sn Te Cu Te Te Cu Sn Te Cu Te Te Cu Sn Te Cu Te Te Cu Sn Te Cu Te Te Cu Sn Te Cu Te Te Cu Sn Te Cu Te Te Cu Sn Te Cu Te Te Cu Sn Te Cu Te", "substrate_atoms": 168, "positions_from_the_learned_potential_A": [[-10.49, -3.06, 6.98], [-8.7, -12.24, 8.55], [-10.43, -1.48, 8.55], [-10.44, -4.65, 8.55], [-8.7, -6.14, 8.54], [-10.44, -7.66, 8.39], [-10.44, -10.72, 8.39], [-10.43, -3.06, 10.22], [-10.43, -9.19, 10.12], [-8.69, -12.23, 11.91], [-10.43, -1.51, 11.93], [-10.43, -4.61, 11.93], [-8.69, -6.13, 11.91], [-10.43, -7.66, 11.88], [-10.43, -10.7, 11.88], [-10.43, -3.06, 13.63], [-10.43, -9.18, 13.63], [-5.21, 0.0, 15.37], [-10.43, -1.53, 15.37], [-10.43, -4.59, 15.37], [-8.69, -6.12, 15.37], [-10.43, -7.65, 15.37], [-10.43, -10.71, 15.37], [-10.43, -3.06, 17.11], [-10.43, -9.18, 17.11], [-5.21, 0.0, 18.84], [-10.43, -1.53, 18.84], [-10.43, -4.59, 18.84], [-8.69, -6.12, 18.84], [-10.43, -7.65, 18.84], [-10.43, -10.71, 18.84], [-10.43, -3.06, 20.58], [-10.43, -9.18, 20.58], [-5.21, 0.0, 22.32], [-10.43, -1.53, 22.32], [-10.43, -4.59, 22.32], [-8.69, -6.12, 22.32], [-10.43, -7.65, 22.32], [-10.43, -10.71, 22.32], [-10.43, -3.06, 24.06], [-10.43, -9.18, 24.06], [-5.2, -0.02, 25.8], [-10.4, -1.53, 25.8], [-10.45, -4.57, 25.8], [-8.7, -6.1, 25.79], [-10.43, -7.62, 25.76], [-10.4, -10.71, 25.77], [-10.45, -3.04, 27.55], [-10.43, -9.16, 27.49], [-8.66, -12.15, 29.05], [-10.42, -1.51, 29.28], [-10.48, -4.66, 29.13], [-8.72, -6.12, 29.04], [-10.46, -7.67, 29.27], [-10.44, -10.72, 29.11], [-10.69, -9.29, 30.95], [-7.01, -3.06, 6.98], [-5.22, -12.24, 8.55], [-6.96, -1.48, 8.55], [-6.96, -4.65, 8.55], [-5.22, -6.14, 8.54], [-6.96, -7.66, 8.39], [-6.96, -10.72, 8.39], [-6.95, -3.06, 10.22], [-6.96, -9.19, 10.12], [-5.21, -12.23, 11.91], [-6.95, -1.51, 11.93], [-6.95, -4.61, 11.93], [-5.21, -6.13, 11.91], [-6.95, -7.66, 11.88], [-6.95, -10.7, 11.88], [-6.95, -3.06, 13.63], [-6.95, -9.18, 13.63], [-1.74, 0.0, 15.37], [-6.95, -1.53, 15.37], [-6.95, -4.59, 15.37], [-5.21, -6.12, 15.37], [-6.95, -7.65, 15.37], [-6.95, -10.71, 15.37], [-6.95, -3.06, 17.11], [-6.95, -9.18, 17.11], [-1.74, 0.0, 18.84], [-6.95, -1.53, 18.84], [-6.95, -4.59, 18.84], [-5.21, -6.12, 18.84], [-6.95, -7.65, 18.84], [-6.95, -10.71, 18.84], [-6.95, -3.06, 20.58], [-6.95, -9.18, 20.58], [-1.74, 0.0, 22.32], [-6.95, -1.53, 22.32], [-6.95, -4.59, 22.32], [-5.21, -6.12, 22.32], [-6.95, -7.65, 22.32], [-6.95, -10.71, 22.32], [-6.95, -3.06, 24.06], [-6.95, -9.18, 24.06], [-1.72, -0.01, 25.8], [-6.95, -1.53, 25.8], [-6.95, -4.58, 25.8], [-5.22, -6.11, 25.78], [-6.96, -7.62, 25.72], [-6.93, -10.75, 25.74], [-6.92, -3.08, 27.55], [-6.94, -9.18, 27.41], [-5.16, -12.2, 29.1], [-6.91, -1.48, 29.21], [-6.97, -4.61, 29.23], [-5.23, -6.14, 29.18], [-6.99, -7.59, 29.0], [-6.88, -10.65, 29.17], [-6.85, -9.0, 30.81], [-3.53, -3.06, 6.98], [-12.17, -12.24, 8.55], [-3.48, -1.48, 8.55], [-3.48, -4.65, 8.55], [-1.74, -6.14, 8.54], [-3.48, -7.66, 8.39], [-3.48, -10.72, 8.39], [-3.48, -3.06, 10.22], [-3.48, -9.19, 10.12], [-12.17, -12.23, 11.91], [-3.47, -1.51, 11.93], [-3.48, -4.61, 11.93], [-12.17, -6.13, 11.91], [-3.47, -7.66, 11.88], [-3.48, -10.7, 11.88], [-3.48, -3.06, 13.63], [-3.48, -9.18, 13.63], [-8.69, 0.0, 15.37], [-3.48, -1.53, 15.37], [-3.48, -4.59, 15.37], [-1.74, -6.12, 15.37], [-3.48, -7.65, 15.37], [-3.48, -10.71, 15.37], [-3.48, -3.06, 17.11], [-3.48, -9.18, 17.11], [-8.69, 0.0, 18.84], [-3.48, -1.53, 18.84], [-3.48, -4.59, 18.84], [-1.74, -6.12, 18.84], [-3.48, -7.65, 18.84], [-3.48, -10.71, 18.84], [-3.48, -3.06, 20.58], [-3.48, -9.18, 20.58], [-8.69, 0.0, 22.32], [-3.48, -1.53, 22.32], [-3.48, -4.59, 22.32], [-1.74, -6.12, 22.32], [-3.48, -7.65, 22.32], [-3.48, -10.71, 22.32], [-3.48, -3.06, 24.06], [-3.48, -9.18, 24.06], [-12.15, -12.23, 25.81], [-3.46, -1.56, 25.81], [-3.48, -4.59, 25.81], [-1.75, -6.11, 25.8], [-3.48, -7.65, 25.8], [-3.47, -10.7, 25.81], [-3.48, -3.08, 27.59], [-3.47, -9.16, 27.57], [-12.16, -12.24, 29.08], [-3.44, -1.42, 29.11], [-3.49, -4.63, 29.36], [-1.78, -6.17, 29.16], [-3.49, -7.7, 29.39], [-3.42, -10.71, 29.26], [-3.28, -9.36, 31.23], [-7.53, -3.18, 43.42], [-9.91, -10.21, 42.68], [-6.81, -2.18, 40.97], [-3.99, -1.87, 40.91], [-3.23, -0.8, 38.7], [-7.66, -3.35, 38.58], [-4.21, -2.22, 36.84], [-6.74, -2.11, 36.54], [-10.46, -10.65, 34.78], [-7.42, -3.07, 34.26], [-6.17, -1.22, 31.32], [-11.14, -11.56, 32.25], [-11.01, -8.08, 43.42], [-9.91, -2.87, 42.68], [-10.28, -7.07, 40.97], [-7.47, -6.76, 40.91], [-6.71, -5.69, 38.7], [-11.13, -8.24, 38.58], [-7.63, -7.0, 36.76], [-10.16, -6.88, 36.66], [-10.22, -3.48, 34.41], [-10.94, -7.89, 34.43], [-10.18, -6.97, 32.17], [-11.01, -4.53, 31.95], [-0.58, -0.74, 43.42], [-2.96, -7.77, 42.68], [-13.76, -11.97, 40.97], [-10.94, -11.66, 40.91], [-10.18, -10.59, 38.7], [-0.7, -0.9, 38.58], [-11.26, -12.07, 36.95], [-3.33, -11.66, 36.66], [-3.31, -8.28, 33.67], [-0.55, -0.73, 34.55], [-13.65, -11.55, 32.57], [-5.44, -10.28, 32.52], [-4.06, -5.63, 43.42], [-2.96, -0.42, 42.68], [-3.33, -4.62, 40.97], [-10.94, -4.32, 40.91], [-10.18, -3.25, 38.7], [-4.18, -5.8, 38.58], [-11.16, -4.57, 36.79], [-3.26, -4.57, 36.45], [-3.45, -1.0, 34.46], [-3.84, -5.42, 34.0], [-3.16, -4.25, 31.66], [-3.8, -1.78, 31.83], [-7.53, -10.53, 43.42], [-6.43, -5.32, 42.68], [-6.81, -9.52, 40.97], [-3.99, -9.21, 40.91], [-3.23, -8.14, 38.7], [-7.66, -10.69, 38.58], [-4.04, -9.24, 36.42], [-6.57, -9.31, 36.72], [-6.62, -5.78, 34.47], [-7.69, -10.43, 34.68], [-8.75, -8.97, 32.69], [-7.56, -6.74, 32.03]], "relaxed_positions_A": [[-10.49, -3.06, 6.98], [-8.7, -12.24, 8.55], [-10.43, -1.48, 8.55], [-10.44, -4.65, 8.55], [-8.7, -6.14, 8.54], [-10.44, -7.66, 8.39], [-10.44, -10.72, 8.39], [-10.43, -3.06, 10.22], [-10.43, -9.19, 10.12], [-8.69, -12.23, 11.91], [-10.43, -1.51, 11.93], [-10.43, -4.61, 11.93], [-8.69, -6.13, 11.91], [-10.43, -7.66, 11.88], [-10.43, -10.7, 11.88], [-10.43, -3.06, 13.63], [-10.43, -9.18, 13.63], [-5.21, 0.0, 15.37], [-10.43, -1.53, 15.37], [-10.43, -4.59, 15.37], [-8.69, -6.12, 15.37], [-10.43, -7.65, 15.37], [-10.43, -10.71, 15.37], [-10.43, -3.06, 17.11], [-10.43, -9.18, 17.11], [-5.21, 0.0, 18.84], [-10.43, -1.53, 18.84], [-10.43, -4.59, 18.84], [-8.69, -6.12, 18.84], [-10.43, -7.65, 18.84], [-10.43, -10.71, 18.84], [-10.43, -3.06, 20.58], [-10.43, -9.18, 20.58], [-5.21, 0.0, 22.32], [-10.43, -1.53, 22.32], [-10.43, -4.59, 22.32], [-8.69, -6.12, 22.32], [-10.43, -7.65, 22.32], [-10.43, -10.71, 22.32], [-10.43, -3.06, 24.06], [-10.43, -9.18, 24.06], [-5.21, -0.01, 25.78], [-10.42, -1.53, 25.81], [-10.44, -4.57, 25.81], [-8.7, -6.1, 25.79], [-10.43, -7.63, 25.77], [-10.42, -10.71, 25.77], [-10.44, -3.04, 27.58], [-10.43, -9.17, 27.52], [-8.68, -12.13, 29.08], [-10.44, -1.5, 29.3], [-10.45, -4.68, 29.13], [-8.7, -6.13, 29.06], [-10.45, -7.68, 29.3], [-10.46, -10.71, 29.14], [-10.67, -9.36, 31.0], [-7.01, -3.06, 6.98], [-5.22, -12.24, 8.55], [-6.96, -1.48, 8.55], [-6.96, -4.65, 8.55], [-5.22, -6.14, 8.54], [-6.96, -7.66, 8.39], [-6.96, -10.72, 8.39], [-6.95, -3.06, 10.22], [-6.96, -9.19, 10.12], [-5.21, -12.23, 11.91], [-6.95, -1.51, 11.93], [-6.95, -4.61, 11.93], [-5.21, -6.13, 11.91], [-6.95, -7.66, 11.88], [-6.95, -10.7, 11.88], [-6.95, -3.06, 13.63], [-6.95, -9.18, 13.63], [-1.74, 0.0, 15.37], [-6.95, -1.53, 15.37], [-6.95, -4.59, 15.37], [-5.21, -6.12, 15.37], [-6.95, -7.65, 15.37], [-6.95, -10.71, 15.37], [-6.95, -3.06, 17.11], [-6.95, -9.18, 17.11], [-1.74, 0.0, 18.84], [-6.95, -1.53, 18.84], [-6.95, -4.59, 18.84], [-5.21, -6.12, 18.84], [-6.95, -7.65, 18.84], [-6.95, -10.71, 18.84], [-6.95, -3.06, 20.58], [-6.95, -9.18, 20.58], [-1.74, 0.0, 22.32], [-6.95, -1.53, 22.32], [-6.95, -4.59, 22.32], [-5.21, -6.12, 22.32], [-6.95, -7.65, 22.32], [-6.95, -10.71, 22.32], [-6.95, -3.06, 24.06], [-6.95, -9.18, 24.06], [-1.73, -0.01, 25.8], [-6.95, -1.53, 25.8], [-6.95, -4.58, 25.8], [-5.22, -6.12, 25.78], [-6.96, -7.63, 25.74], [-6.94, -10.74, 25.75], [-6.91, -3.07, 27.56], [-6.94, -9.18, 27.44], [-5.19, -12.19, 29.1], [-6.93, -1.48, 29.22], [-6.94, -4.61, 29.25], [-5.21, -6.15, 29.17], [-6.97, -7.6, 29.04], [-6.89, -10.64, 29.21], [-6.81, -8.99, 30.86], [-3.53, -3.06, 6.98], [-12.17, -12.24, 8.55], [-3.48, -1.48, 8.55], [-3.48, -4.65, 8.55], [-1.74, -6.14, 8.54], [-3.48, -7.66, 8.39], [-3.48, -10.72, 8.39], [-3.48, -3.06, 10.22], [-3.48, -9.19, 10.12], [-12.17, -12.23, 11.91], [-3.47, -1.51, 11.93], [-3.48, -4.61, 11.93], [-12.17, -6.13, 11.91], [-3.47, -7.66, 11.88], [-3.48, -10.7, 11.88], [-3.48, -3.06, 13.63], [-3.48, -9.18, 13.63], [-8.69, 0.0, 15.37], [-3.48, -1.53, 15.37], [-3.48, -4.59, 15.37], [-1.74, -6.12, 15.37], [-3.48, -7.65, 15.37], [-3.48, -10.71, 15.37], [-3.48, -3.06, 17.11], [-3.48, -9.18, 17.11], [-8.69, 0.0, 18.84], [-3.48, -1.53, 18.84], [-3.48, -4.59, 18.84], [-1.74, -6.12, 18.84], [-3.48, -7.65, 18.84], [-3.48, -10.71, 18.84], [-3.48, -3.06, 20.58], [-3.48, -9.18, 20.58], [-8.69, 0.0, 22.32], [-3.48, -1.53, 22.32], [-3.48, -4.59, 22.32], [-1.74, -6.12, 22.32], [-3.48, -7.65, 22.32], [-3.48, -10.71, 22.32], [-3.48, -3.06, 24.06], [-3.48, -9.18, 24.06], [-12.16, -12.23, 25.8], [-3.47, -1.55, 25.81], [-3.48, -4.59, 25.81], [-1.74, -6.12, 25.8], [-3.48, -7.65, 25.8], [-3.48, -10.7, 25.81], [-3.49, -3.07, 27.59], [-3.47, -9.17, 27.58], [-12.17, -12.22, 29.1], [-3.48, -1.41, 29.11], [-3.47, -4.64, 29.34], [-1.75, -6.18, 29.16], [-3.46, -7.7, 29.38], [-3.46, -10.71, 29.26], [-3.3, -9.34, 31.21], [-7.55, -3.21, 43.43], [-9.92, -10.24, 42.7], [-6.82, -2.2, 40.99], [-4.0, -1.89, 40.92], [-3.24, -0.82, 38.72], [-7.67, -3.37, 38.6], [-4.22, -2.23, 36.87], [-6.75, -2.12, 36.56], [-10.46, -10.71, 34.83], [-7.41, -3.1, 34.29], [-6.16, -1.25, 31.33], [-11.12, -11.61, 32.28], [-11.02, -8.11, 43.43], [-9.92, -2.89, 42.7], [-10.3, -7.1, 40.99], [-7.48, -6.79, 40.92], [-6.72, -5.72, 38.72], [-11.15, -8.27, 38.6], [-7.65, -7.03, 36.81], [-10.17, -6.92, 36.64], [-10.22, -3.5, 34.44], [-10.99, -7.96, 34.38], [-10.13, -6.98, 32.19], [-11.04, -4.6, 31.99], [-0.59, -0.76, 43.43], [-2.97, -7.79, 42.7], [-13.77, -11.99, 40.99], [-10.96, -11.69, 40.92], [-10.2, -10.62, 38.72], [-0.72, -0.92, 38.6], [-11.3, -12.09, 37.0], [-3.37, -11.71, 36.66], [-3.41, -8.28, 33.65], [-0.54, -0.75, 34.53], [-13.61, -11.53, 32.57], [-5.41, -10.3, 32.57], [-4.07, -5.66, 43.43], [-2.97, -0.44, 42.7], [-3.34, -4.65, 40.99], [-10.96, -4.34, 40.92], [-10.2, -3.27, 38.72], [-4.19, -5.82, 38.6], [-11.17, -4.6, 36.81], [-3.27, -4.58, 36.47], [-3.47, -1.0, 34.49], [-3.83, -5.4, 34.02], [-3.14, -4.21, 31.62], [-3.79, -1.76, 31.84], [-7.55, -10.56, 43.43], [-6.45, -5.34, 42.7], [-6.82, -9.55, 40.99], [-4.0, -9.24, 40.92], [-3.24, -8.17, 38.72], [-7.67, -10.72, 38.6], [-4.04, -9.26, 36.45], [-6.55, -9.33, 36.76], [-6.59, -5.81, 34.54], [-7.71, -10.41, 34.72], [-8.73, -8.97, 32.74], [-7.52, -6.74, 32.07]], "largest_force_eV_per_A": 0.024}, "notes_on_the_results": {"warnings": ["Alone, the slab of PtS has states deep in its gap, as a face that isn't fully reconstructed does. Its bare levels, the dipole and the work may therefore be far from a real surface's, and so may the line-up where the crystals hardly bond.", "Cu₂SnTe₃ has few states at its Fermi level, which its faces, strain or doping can therefore move, and it's calculated without spin–orbit coupling.", "The joined cell has rearranged, moving an atom of Cu in Cu₂SnTe₃ by 2.1 Å, and another search could end elsewhere."]}, "run_times": ["structure search with the learned potential PET-MAD and D3 (228 atoms): 570 s on 16 vCPUs (AMD EPYC).", "r²SCAN+rVV10 potentials and edges of a bulk crystal in our DFT code (4 atoms): 8 s on 16 vCPUs (Intel Xeon).", "HSE06 band edges of a bulk crystal in our DFT code (4 atoms): 8 s on 16 vCPUs (Intel Xeon).", "r²SCAN+rVV10 relaxation of a slab in our DFT code, 5 runs (60 to 228 atoms): 148 to 1,719 s each on 16 vCPUs (AMD EPYC, Intel Xeon).", "r²SCAN+rVV10 single point of a slab in our DFT code, 4 runs (168 to 228 atoms): 157 to 943 s each on 60 vCPUs (AMD EPYC, Intel Xeon).", "r²SCAN+rVV10 single point of a slab in our DFT code (60 atoms): 239 s on 16 vCPUs (Intel Xeon)."]}